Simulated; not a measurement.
{"material": "Pnma YScO₃(110) on R-3c Ga₂O₃(01-12)", "family": "junctions of semiconductors and insulators", "design": {"substrate": "Ga2O3 R-3c", "film": "YScO3", "fit": 1}, "method": "One abrupt interface between two stoichiometric slabs in vacuum, at 0 K, with the film strained to the substrate. Indices are on the axes of each space group's standard setting. Each crystal was relaxed beforehand in r²SCAN+rVV10 in VASP. The learned potential PET-MAD ranked its faces and endings, and with D3 chose the arrangement, and but for magnetic metals and some other magnets set the film's thinning and inner displacements and each slab's far face, which DFT holds as they are. r²SCAN+rVV10 in our DFT code (PAW, 480 eV, dipole correction) relaxed up to 6 Å on each side of the interface, and the same atoms of each slab alone, for up to three pairs of endings. The values are those of the pair with the highest work of separation less the cost of its two cuts, which is the potential's less what the bare slabs gain in DFT. Band edges are those of the unstrained bulk crystals in HSE06, plus any spin–orbit shift from r²SCAN in VASP, lined up by the atoms' potentials in each slab's middle, and followed to the interface along any field there.", "check_against_measurements": {"summary": "The valence offsets were compared with published measurements on 103 pairs, whatever face was measured, and the conduction offsets on 40, many of them derived from measured gaps. They were 0.91 and 0.93 eV off (root mean square). Half of the valence offsets were within 0.38 eV, but 19 missed by over 1 eV, and the worst by 3.9 eV. Sorted afterwards, those with a face that is said to be made neutral by a partly filled plane, or with a warning of a field, did no better than predicting no change, and those with a gap of over 6 eV were about 1.2 eV off. The work and the dipole are unchecked. About a fifth of the library was added after this comparison: most of its magnets, ordered alloys and semimetals, every crystal of over 24 atoms, and those with Pr, Nd or a noble gas.", "properties": {"valence offset": {"bar": "missed, with a mean error in a change of 0.92 eV, against a bar of 0.35 and 1.76 for predicting no change", "least_change_taken_as_resolved": "0.95 eV"}, "conduction offset": {"bar": "missed, with a mean error in a change of 0.70 eV, against a bar of 0.35 and 1.42 for predicting no change", "least_change_taken_as_resolved": "0.95 eV"}}}, "known_limit": "Our DFT code often warns that a k-mesh, which is shifted off Γ, lacks the crystal's symmetry. For 107 bulk crystals with that warning, the HSE06 gaps were within 0.1 eV of VASP's. Its effect on the slabs is untested.", "warnings": ["Nothing tests how far the two crystals would react in time, or whether this interface could be grown. Other faces, endings or oxygen contents can give very different values."], "caution": "Some of these results are doubtful; see the notes after them.", "substrate": {"formula": "Ga2O3", "space_group": "R-3c", "lattice_lengths_A": [4.985, 4.985, 13.421], "face": "(01-12)", "cells_in_the_ending": 1, "outer_planes_before_relaxing": "O₂, Ga₂ at 0.3 Å, O₂ at 1.1 Å, Ga₂ at 1.9 Å", "on_the_relaxed_bare_face": "each element's outermost atom lies at a depth of 0.0 Å for O and 0.4 Å for Ga", "hse06_gap_eV": 4.63, "r2scan_rvv10_gap_without_spin_orbit_coupling_eV": 3.53, "spin_orbit_coupling_included": true, "bare_ionisation_energy_eV": 8.14, "bare_electron_affinity_eV": 3.51}, "film": {"formula": "YScO3", "space_group": "Pnma", "lattice_lengths_A": [5.715, 7.888, 5.417], "face": "(110)", "cells_in_the_ending": 1, "outer_planes_before_relaxing": "Y, O₂ at 0.5 Å, O at 0.9 Å, Sc₂ at 1.5 Å (the cut goes through a plane of YO₃, and leaves it partly filled, with O₂)", "on_the_relaxed_bare_face": "each element's outermost atom lies at a depth of 0.0 Å for Y, 0.1 Å for O and 1.2 Å for Sc", "note": "The lattice lengths are the unstrained crystal's, and the bare levels the strained film's.", "hse06_gap_eV": 6.3, "r2scan_rvv10_gap_without_spin_orbit_coupling_eV": 5.03, "spin_orbit_coupling_included": true, "bare_ionisation_energy_eV": 5.82, "bare_electron_affinity_eV": -0.48}, "fit": "1 cell of YScO₃(110) on 2 of Ga₂O₃(01-12), with [001] along [01-1-1], in 53.0 Å² and 180 atoms; the film is strained by +2.4% and −1.8% in the plane and +0.1% along its normal", "values": {"valence_offset_eV": 0.98, "conduction_offset_eV": 2.65, "work_of_separation_J_per_m2": 2.1, "shortest_distance_across_A": 1.87, "interface_dipole_eV": -1.34, "alignment": "staggered (type II), with the lower conduction edge in Ga₂O₃ and the higher valence edge in YScO₃"}, "standard_errors": {}, "definitions": {"valence_offset_eV": "The film's valence edge less the substrate's.", "conduction_offset_eV": "The film's conduction edge less the substrate's.", "work_of_separation_J_per_m2": "The energy to part the interface into two relaxed slabs, with the film still strained.", "shortest_distance_across_A": "The shortest distance between an atom of the substrate and one of the film.", "interface_dipole_eV": "How far joining raises the film's levels against the substrate's, from where a common vacuum level puts them."}, "search": ["the learned potential PET-MAD, with D3's dispersion, relaxed 32 placings of 2 pairs of endings, and has a work of separation of 2.21 J/m² for this one", "Ga₂O₃ ends, before relaxing and in one cell of its face, in O₂, Ga₂ at 0.3 Å, O₂ at 1.1 Å, Ga₂ at 1.9 Å", "YScO₃ ends, before relaxing and in one cell of its face, in Y, O₂ at 0.5 Å, O at 0.9 Å, Sc₂ at 1.5 Å (the cut goes through a plane of YO₃, and leaves it partly filled, with O₂)"], "other_endings": ["in the same DFT with YScO₃ ending in O₂, YO at 0.7 Å, Sc₂ at 1.4 Å, YO at 2.1 Å (the cut goes through a plane of YO₃, and leaves it partly filled, with O₂), which ranks 0.10 J/m² behind: valence offset +0.49 eV, conduction offset +2.16 eV, dipole −0.12 eV and work of separation 2.10 J/m², with a bare ionisation energy of 7.53 eV for YScO₃ and O–Ga nearest across (its joined cell's furthest atom, of O, moved 1.00 Å)"], "bonding": "shortest distance across 1.87 Å (O–Ga, the film's atom first); contacts within 1.17 times their covalent radii and 0.7 Å of both atoms' shortest: O–Ga 5.7 per nm² at 1.87–1.89 Å, Y–O 1.9 per nm² at 2.18 Å, Sc–O 5.7 per nm² at 2.21–2.37 Å", "structure": {"cell_A": [[0.0, 5.32, 0.0], [-9.971, 0.0, 0.0], [0.0, 0.0, 50.4]], "symbols": "O O Ga Ga O O Ga Ga O O O O Ga Ga O O Ga Ga O O O O Ga Ga O O Ga Ga O O O O Ga Ga O O Ga Ga O O O O Ga Ga O O Ga Ga O O O O Ga Ga O O Ga Ga O O O O Ga Ga O O Ga Ga O O O O Ga Ga O O Ga Ga O O O O Ga Ga O O Ga Ga O O O O Ga Ga O O Ga Ga O O Y O O O Sc Sc O Y O O O O Y O Sc Sc O Y O O O O Y O Sc Sc O Y O O O O Y O Sc Sc O Y O O O O Y O Sc Sc O Y O O O O Y O Sc Sc O Y O O O O Y O Sc Sc O Y O O O O Y O Sc Sc O O O Y", "substrate_atoms": 100, "positions_from_the_learned_potential_A": [[-4.25, 3.52, 7.12], [-3.22, 0.87, 7.12], [-2.67, 2.64, 7.55], [-9.79, 5.3, 7.55], [-0.96, 1.43, 8.11], [-1.53, 4.09, 8.11], [-0.04, 2.93, 8.92], [-2.45, 0.27, 8.92], [-3.27, 2.19, 9.35], [-4.2, 4.85, 9.35], [-1.72, 0.43, 10.71], [-0.77, 3.09, 10.71], [-9.97, 4.99, 11.08], [-2.49, 2.33, 11.08], [-3.47, 3.79, 11.83], [-4.01, 1.13, 11.83], [-2.49, 5.26, 12.6], [-0.0, 2.6, 12.6], [-0.76, 4.5, 12.94], [-1.74, 1.84, 12.94], [-4.23, 2.76, 14.36], [-3.25, 0.1, 14.36], [-2.49, 2.0, 14.7], [-0.0, 4.66, 14.7], [-0.98, 0.81, 15.47], [-1.51, 3.47, 15.47], [-0.0, 2.28, 16.23], [-2.49, 4.94, 16.23], [-3.25, 1.52, 16.57], [-4.23, 4.18, 16.57], [-1.74, 5.1, 18.0], [-0.76, 2.44, 18.0], [-0.0, 4.33, 18.33], [-2.49, 1.67, 18.33], [-3.48, 3.14, 19.08], [-4.01, 0.5, 19.09], [-2.51, 4.61, 19.8], [-9.95, 1.93, 19.83], [-0.77, 3.8, 20.15], [-1.71, 1.2, 20.19], [-4.26, 2.17, 21.6], [-3.21, 4.79, 21.54], [-2.57, 1.38, 21.88], [-0.02, 3.91, 21.85], [-0.91, 0.01, 22.65], [-1.43, 2.72, 22.77], [-9.91, 1.47, 23.41], [-2.43, 4.36, 23.39], [-3.23, 0.88, 23.67], [-4.18, 3.66, 23.73], [-9.24, 3.52, 7.12], [-8.21, 0.87, 7.12], [-7.65, 2.64, 7.55], [-4.81, 5.3, 7.55], [-5.94, 1.43, 8.11], [-6.52, 4.09, 8.11], [-5.03, 2.93, 8.92], [-7.43, 0.27, 8.92], [-8.26, 2.19, 9.35], [-9.19, 4.85, 9.35], [-6.71, 0.43, 10.71], [-5.75, 3.09, 10.71], [-4.98, 4.99, 11.08], [-7.48, 2.33, 11.08], [-8.46, 3.79, 11.83], [-8.99, 1.13, 11.83], [-7.48, 5.26, 12.6], [-4.99, 2.6, 12.6], [-5.74, 4.5, 12.94], [-6.72, 1.84, 12.94], [-9.21, 2.76, 14.36], [-8.23, 0.1, 14.36], [-7.48, 2.0, 14.7], [-4.99, 4.66, 14.7], [-5.97, 0.81, 15.47], [-6.5, 3.47, 15.47], [-4.99, 2.28, 16.23], [-7.48, 4.94, 16.23], [-8.23, 1.52, 16.57], [-9.21, 4.18, 16.57], [-6.72, 5.1, 18.0], [-5.74, 2.44, 18.0], [-4.99, 4.33, 18.33], [-7.48, 1.67, 18.33], [-8.45, 3.13, 19.13], [-8.98, 0.46, 19.13], [-7.47, 4.62, 19.89], [-5.0, 1.97, 19.87], [-5.75, 3.87, 20.25], [-6.73, 1.19, 20.26], [-9.15, 2.08, 21.68], [-8.26, 4.69, 21.68], [-7.37, 1.34, 22.08], [-4.97, 4.11, 22.01], [-5.92, 0.25, 22.84], [-6.5, 2.87, 22.89], [-4.96, 1.8, 23.62], [-7.67, 4.24, 23.52], [-8.14, 0.71, 23.94], [-8.98, 3.19, 24.34], [-3.56, 4.41, 43.28], [-5.56, 3.53, 43.16], [-3.77, 1.17, 43.09], [-1.43, 5.06, 42.75], [-1.97, 1.55, 42.07], [-6.99, 4.31, 42.06], [-3.17, 3.29, 41.49], [-5.06, 1.93, 41.39], [-0.27, 2.33, 41.28], [-8.51, 5.18, 41.0], [-7.16, 2.72, 40.95], [-5.57, 5.12, 40.84], [-0.63, 4.39, 40.77], [-2.66, 0.7, 40.41], [-3.74, 4.36, 39.77], [-8.74, 1.65, 40.02], [-4.89, 2.76, 39.29], [-6.94, 4.23, 39.01], [-1.92, 3.69, 38.96], [-0.23, 0.68, 38.8], [-8.96, 3.29, 38.66], [-7.26, 1.02, 38.48], [-2.25, 1.58, 38.39], [-4.29, 0.09, 38.12], [-5.43, 1.71, 37.58], [-0.44, 4.37, 37.58], [-6.56, 3.35, 37.01], [-8.56, 1.83, 36.73], [-3.6, 2.39, 36.68], [-1.93, 0.05, 36.48], [-0.66, 2.71, 36.36], [-8.98, 5.05, 36.16], [-4.0, 4.49, 36.11], [-6.03, 0.7, 35.84], [-7.14, 4.37, 35.27], [-2.16, 1.71, 35.26], [-8.26, 2.72, 34.69], [-0.31, 4.24, 34.42], [-5.31, 3.69, 34.37], [-3.66, 0.7, 34.17], [-2.39, 3.36, 34.05], [-0.71, 1.03, 33.85], [-5.73, 1.59, 33.8], [-7.72, 0.06, 33.52], [-8.86, 1.71, 32.95], [-3.87, 4.37, 32.95], [-0.02, 3.35, 32.38], [-2.02, 1.83, 32.1], [-7.03, 2.39, 32.05], [-5.36, 0.05, 31.85], [-4.09, 2.71, 31.73], [-2.44, 5.05, 31.53], [-7.43, 4.49, 31.48], [-9.46, 0.7, 31.21], [-0.6, 4.37, 30.63], [-5.59, 1.71, 30.63], [-1.8, 2.78, 30.08], [-3.76, 4.2, 29.76], [-8.75, 3.67, 29.72], [-7.02, 0.63, 29.53], [-5.79, 3.34, 29.42], [-4.11, 1.0, 29.33], [-9.06, 1.57, 29.08], [-1.07, 0.1, 28.94], [-2.3, 1.65, 28.48], [-7.29, 4.3, 28.2], [-3.5, 3.14, 27.6], [-5.43, 1.68, 27.56], [-0.59, 2.42, 27.36], [-8.74, 0.09, 27.22], [-7.54, 2.5, 27.3], [-5.78, 4.91, 26.92], [-0.78, 4.58, 26.87], [-2.94, 0.43, 26.92], [-4.16, 4.27, 25.99], [-8.69, 1.69, 25.87], [-4.88, 2.07, 25.5], [-2.12, 3.99, 25.21], [-0.5, 0.95, 25.16], [-2.42, 1.87, 25.41]], "relaxed_positions_A": [[-4.25, 3.52, 7.12], [-3.22, 0.87, 7.12], [-2.67, 2.64, 7.55], [-9.79, 5.3, 7.55], [-0.96, 1.43, 8.11], [-1.53, 4.09, 8.11], [-0.04, 2.93, 8.92], [-2.45, 0.27, 8.92], [-3.27, 2.19, 9.35], [-4.2, 4.85, 9.35], [-1.72, 0.43, 10.71], [-0.77, 3.09, 10.71], [-9.97, 4.99, 11.08], [-2.49, 2.33, 11.08], [-3.47, 3.79, 11.83], [-4.01, 1.13, 11.83], [-2.49, 5.26, 12.6], [0.0, 2.6, 12.6], [-0.76, 4.5, 12.94], [-1.74, 1.84, 12.94], [-4.23, 2.76, 14.36], [-3.25, 0.1, 14.36], [-2.49, 2.0, 14.7], [0.0, 4.66, 14.7], [-0.98, 0.81, 15.47], [-1.51, 3.47, 15.47], [0.0, 2.28, 16.23], [-2.49, 4.94, 16.23], [-3.25, 1.52, 16.57], [-4.23, 4.18, 16.57], [-1.74, 5.1, 18.0], [-0.76, 2.44, 18.0], [0.0, 4.33, 18.33], [-2.49, 1.67, 18.33], [-3.48, 3.15, 19.06], [-4.02, 0.5, 19.08], [-2.5, 4.61, 19.81], [-9.95, 1.93, 19.85], [-0.77, 3.81, 20.15], [-1.71, 1.2, 20.18], [-4.25, 2.18, 21.58], [-3.22, 4.8, 21.53], [-2.57, 1.38, 21.89], [-0.03, 3.91, 21.86], [-0.91, 0.03, 22.64], [-1.43, 2.73, 22.74], [-9.91, 1.48, 23.42], [-2.43, 4.37, 23.4], [-3.22, 0.89, 23.67], [-4.18, 3.67, 23.72], [-9.24, 3.52, 7.12], [-8.21, 0.87, 7.12], [-7.65, 2.64, 7.55], [-4.81, 5.3, 7.55], [-5.94, 1.43, 8.11], [-6.52, 4.09, 8.11], [-5.03, 2.93, 8.92], [-7.43, 0.27, 8.92], [-8.26, 2.19, 9.35], [-9.19, 4.85, 9.35], [-6.71, 0.43, 10.71], [-5.75, 3.09, 10.71], [-4.98, 4.99, 11.08], [-7.48, 2.33, 11.08], [-8.46, 3.79, 11.83], [-8.99, 1.13, 11.83], [-7.48, 5.26, 12.6], [-4.99, 2.6, 12.6], [-5.74, 4.5, 12.94], [-6.72, 1.84, 12.94], [-9.21, 2.76, 14.36], [-8.23, 0.1, 14.36], [-7.48, 2.0, 14.7], [-4.99, 4.66, 14.7], [-5.97, 0.81, 15.47], [-6.5, 3.47, 15.47], [-4.99, 2.28, 16.23], [-7.48, 4.94, 16.23], [-8.23, 1.52, 16.57], [-9.21, 4.18, 16.57], [-6.72, 5.1, 18.0], [-5.74, 2.44, 18.0], [-4.99, 4.33, 18.33], [-7.48, 1.67, 18.33], [-8.45, 3.13, 19.11], [-8.98, 0.46, 19.11], [-7.47, 4.62, 19.89], [-5.0, 1.97, 19.87], [-5.76, 3.88, 20.23], [-6.73, 1.19, 20.25], [-9.15, 2.08, 21.66], [-8.26, 4.69, 21.67], [-7.37, 1.34, 22.08], [-4.96, 4.11, 22.0], [-5.91, 0.26, 22.81], [-6.5, 2.88, 22.88], [-4.96, 1.81, 23.64], [-7.68, 4.24, 23.51], [-8.15, 0.71, 23.92], [-9.0, 3.19, 24.3], [-3.55, 4.42, 43.29], [-5.55, 3.54, 43.17], [-3.77, 1.18, 43.1], [-1.43, 5.07, 42.76], [-1.97, 1.56, 42.08], [-6.98, 4.31, 42.07], [-3.16, 3.3, 41.5], [-5.06, 1.94, 41.4], [-0.26, 2.33, 41.29], [-8.5, 5.19, 41.01], [-7.16, 2.72, 40.96], [-5.57, 5.12, 40.85], [-0.63, 4.4, 40.78], [-2.66, 0.71, 40.42], [-3.74, 4.37, 39.79], [-8.73, 1.66, 40.03], [-4.89, 2.77, 39.3], [-6.94, 4.24, 39.02], [-1.91, 3.7, 38.97], [-0.22, 0.69, 38.81], [-8.95, 3.3, 38.68], [-7.26, 1.02, 38.49], [-2.25, 1.59, 38.4], [-4.28, 0.09, 38.13], [-5.42, 1.72, 37.59], [-0.44, 4.37, 37.59], [-6.55, 3.36, 37.02], [-8.55, 1.83, 36.74], [-3.6, 2.4, 36.7], [-1.92, 0.06, 36.49], [-0.66, 2.72, 36.37], [-8.97, 5.06, 36.17], [-4.0, 4.5, 36.12], [-6.02, 0.71, 35.86], [-7.14, 4.37, 35.28], [-2.15, 1.71, 35.28], [-8.26, 2.73, 34.7], [-0.31, 4.25, 34.43], [-5.31, 3.69, 34.39], [-3.65, 0.71, 34.18], [-2.38, 3.37, 34.06], [-0.71, 1.03, 33.86], [-5.73, 1.59, 33.81], [-7.72, 0.07, 33.54], [-8.85, 1.72, 32.96], [-3.87, 4.37, 32.96], [-0.02, 3.36, 32.39], [-2.01, 1.83, 32.11], [-7.03, 2.4, 32.07], [-5.36, 0.06, 31.86], [-4.09, 2.72, 31.74], [-2.43, 5.06, 31.54], [-7.43, 4.5, 31.49], [-9.46, 0.71, 31.22], [-0.6, 4.37, 30.65], [-5.59, 1.71, 30.65], [-1.8, 2.79, 30.08], [-3.76, 4.2, 29.79], [-8.75, 3.68, 29.72], [-7.01, 0.65, 29.52], [-5.78, 3.34, 29.42], [-4.11, 1.01, 29.34], [-9.06, 1.57, 29.11], [-1.07, 0.11, 28.94], [-2.3, 1.65, 28.5], [-7.29, 4.31, 28.21], [-3.48, 3.13, 27.59], [-5.44, 1.68, 27.57], [-0.57, 2.42, 27.33], [-8.75, 0.1, 27.21], [-7.54, 2.5, 27.31], [-5.78, 4.92, 26.92], [-0.79, 4.59, 26.88], [-2.94, 0.43, 26.93], [-4.17, 4.28, 26.01], [-8.73, 1.7, 25.91], [-4.88, 2.09, 25.5], [-2.12, 4.0, 25.2], [-0.5, 0.94, 25.14], [-2.41, 1.88, 25.44]], "largest_force_eV_per_A": 0.073}, "notes_on_the_results": {"warnings": ["YScO₃'s bare levels, and so the dipole, are those of its partly filled plane, and may be far from a real surface's. So may the line-up, where the crystals hardly bond."]}, "run_times": ["structure search with the learned potential PET-MAD and D3 (180 atoms): 1,225 s on 16 vCPUs (AMD EPYC).", "r²SCAN+rVV10 potentials and edges of a bulk crystal in our DFT code, 2 runs (10 to 20 atoms): 5 to 13 s each on 16 vCPUs (AMD EPYC).", "HSE06 band edges of a bulk crystal in our DFT code (10 atoms): 7 s on 16 vCPUs (AMD EPYC).", "HSE06 band edges of a bulk crystal in our DFT code (20 atoms): 14 s on 60 vCPUs (AMD EPYC).", "r²SCAN+rVV10 relaxation of a slab in our DFT code, 5 runs (80 to 180 atoms): 85 to 903 s each on 16 vCPUs (Intel Xeon).", "r²SCAN+rVV10 single point of a slab in our DFT code, 5 runs (80 to 180 atoms): 52 to 169 s each on 16 vCPUs (Intel Xeon)."]}